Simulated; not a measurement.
{"series": "Adsorption of the secondary amines on bare CoSi₂(111), ending in a Si–Co–Si trilayer", "what_changes": "the alkyl groups", "about": "These values are gathered from the members' own records, and the series may have further members that aren't given here. A pair of members is compared in the methods that have both. The methods disagree on it if two put it in opposite orders, each by more than any stated margin, and it's otherwise too close to tell if one is within that margin. Signs are counted likewise. A percentage is null where the mean size is within the margin. Agreement between methods doesn't show that they're right.", "quantities": [{"quantity": "adsorption energy, in eV", "methods_and_checks": ["Plane-wave PAW DFT, with one adsorbate in a periodic slab's cell. A learned potential proposed the poses, r²SCAN+rVV10 relaxed the best, and the other functionals took its lowest structure, which they relaxed again on metals and left as it was elsewhere, so another form may be lower in them. Each value is for the lowest structure found in which the adsorbate stays whole, counted from the clean slab and the free adsorbate, and is negative for binding. A member that reacted in every start, or in effect in its lowest structure, is missing. Reactions weren't searched for and no barrier was calculated, so a member with no remark on a lower product may be only metastable too. Members can also differ in their cell, as each one's coverage shows, and unlike surfaces in their slab's thickness and in how fully they're ended."], "members": [{"member": "HNMe2", "note": "0.9 per nm²; N bonded to the surface's Si at 1.98 Å; its class is unchecked against measurements", "r²SCAN+rVV10": -1.53, "rev-vdW-DF2": -1.32, "vdW-DF2": -0.84}, {"member": "HNEtMe", "note": "0.9 per nm²; N bonded to the surface's Si at 1.96 Å; its class is unchecked against measurements", "r²SCAN+rVV10": -1.57, "rev-vdW-DF2": -1.36, "vdW-DF2": -0.85}, {"member": "HNEt2", "note": "0.9 per nm²; N bonded to the surface's Si at 1.97 Å; its class is unchecked against measurements", "r²SCAN+rVV10": -1.56, "rev-vdW-DF2": -1.35, "vdW-DF2": -0.83}], "agreement": {"margin": 0.05, "all methods": {"on_each_member's_sign": {"agree": 3, "disagree": 0}, "on_each_pair's_order": {"agree": 0, "disagree": 0, "too_close_to_tell": 3}}, "rev-vdW-DF2 against r²SCAN+rVV10": {"on_each_member's_sign": {"agree": 3, "disagree": 0}, "on_each_pair's_order": {"agree": 0, "disagree": 0, "too_close_to_tell": 3}, "mean_difference": 0.21, "mean_absolute_difference_as_percent_of_the_mean_size": 13.5, "mean_absolute_difference_in_changes_between_members_as_percent_of_their_mean_size": null}, "vdW-DF2 against r²SCAN+rVV10": {"on_each_member's_sign": {"agree": 3, "disagree": 0}, "on_each_pair's_order": {"agree": 0, "disagree": 0, "too_close_to_tell": 3}, "mean_difference": 0.713, "mean_absolute_difference_as_percent_of_the_mean_size": 45.9, "mean_absolute_difference_in_changes_between_members_as_percent_of_their_mean_size": null}}}]}